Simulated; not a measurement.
{"series": "The size of Ca on a site of Al in crystals with a gap, at the charge 0", "what_changes": "the host", "about": "These values are gathered from the members' own records, and the series may have further members that aren't given here. A pair of members is compared in the methods that have both. The methods disagree on it if two put it in opposite orders, each by more than any stated margin, and it's otherwise too close to tell if one is within that margin. Signs are counted likewise. A percentage is null where the mean size is within the margin. Agreement between methods doesn't show that they're right.", "quantities": [{"quantity": "the relaxation volume, in Å³", "methods_and_checks": ["Plane-wave PAW DFT, from supercells' stresses, with each method on its own lattice. Against measurements, and as a share of their mean size, HSE06 missed the volumes of 12 dopants in Si, Ge, GaAs and diamond by 20% on average, the pressure shifts of 16 levels in Si, Ge, GaAs and InP by 19%, and the traceless dipoles of 6 defects in Si and diamond by 26%, with every clear sign right. Most of those levels' shifts are largely the band's own. No other host was checked, and so no oxide or nitride."], "members": [{"member": "wurtzite AlN", "HSE06": 12.2, "DD-r²SCAN": 12.2, "r²SCAN": 12.1}, {"member": "α-Al2O3", "HSE06": 12.8, "DD-r²SCAN": 12.5, "r²SCAN": 12.4}], "agreement": {"margin": 0.7, "all methods": {"on_each_member's_sign": {"agree": 2, "disagree": 0}, "on_each_pair's_order": {"agree": 0, "disagree": 0, "too_close_to_tell": 1}}, "DD-r²SCAN against HSE06": {"on_each_member's_sign": {"agree": 2, "disagree": 0}, "on_each_pair's_order": {"agree": 0, "disagree": 0, "too_close_to_tell": 1}, "mean_difference": -0.15, "mean_absolute_difference_as_percent_of_the_mean_size": 1.2, "mean_absolute_difference_in_changes_between_members_as_percent_of_their_mean_size": null}, "r²SCAN against HSE06": {"on_each_member's_sign": {"agree": 2, "disagree": 0}, "on_each_pair's_order": {"agree": 0, "disagree": 0, "too_close_to_tell": 1}, "mean_difference": -0.25, "mean_absolute_difference_as_percent_of_the_mean_size": 2.0, "mean_absolute_difference_in_changes_between_members_as_percent_of_their_mean_size": null}}}]}